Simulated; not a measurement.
{"subject": "Diffusion of Rh's own atoms along the coincidence interface of Rh(111) with N-terminated wurtzite AlN(000-1)", "series": ["Solutes and the host's own atoms diffusing along the coincidence interface of Rh(111) with N-terminated wurtzite AlN(000-1), in which the moving element changes", "Diffusion of the host's own atoms along interfaces of Rh (fcc), in which the liner or cap changes"], "method": "Plane-wave PAW r²SCAN, at a cutoff of 510 eV, with no spin–orbit coupling, zero-point energy, tunnelling or entropy. The periodic cell has 156 sites and one defect, 9.3 Å from its images. Its size is fixed, as are the atoms at its second interface, 15.3 Å away through the Rh and 10.3 Å on the other side. The perfect crystal's cell has 108 sites, and meshes that are about as dense. A learned potential proposed the defect's forms and the hops between them, some of several atoms at once, from 4.5 Å into the Rh, where heights are negative, to 1.0 Å beyond the interface. An optimiser of ours then relaxed on r²SCAN's forces the forms that might be lowest, and the forms and saddles of the lowest routes, aiming at 0.03 eV/Å, on 6 k-points and with a Gaussian smearing of 0.25 eV. Those runs had no spin. Each relaxed hop was traced from end to end, in steps that move no atom by more than about 1 Å, so a short one may have no points but its ends and its top. No frequencies were calculated. Each energy is a single point on 30 k-points, with a search for lower electronic states, extrapolated from a smearing of 0.15 eV. There the program solves a few k-points and interpolates to the rest, and the search's trials take a coarser mesh. The other methods are such single points on r²SCAN's deciding structures, on 30 k-points, scaled to their own volume of Rh: PBEsol (480 eV, lengths × 0.9943) and RPBE (480 eV, lengths × 1.0142). Lengths, charges and moments are r²SCAN's. A route is a chain of hops that carries the defect on without end, at least partly along the named direction, and its migration barrier is its highest point over that defect's lowest form. An activation energy adds the cost of forming that defect, with the host's atoms taken from or given to the perfect crystal.", "known_errors": "In random cases without a gap, a second search, twice as hard and on another potential, changed the easiest direction's value by 0.03 eV on average (2% of the mean value), and by over 0.1 eV in 4 of 32, and the other direction's by 0.02 eV on average (1% of the mean value), and by over 0.1 eV in 3 of 32. In tests, mostly of metals' grain boundaries, a new search in a cell of about twice the area changed the easiest direction's value by 0.15 eV on average (8% of the mean value), and by over 0.1 eV in 7 of 12, and the other direction's by 0.13 eV on average (6% of the mean value), and by over 0.1 eV in 3 of 11. One ordered boundary or interface at 0 K isn't a real one, which is more disordered and has many routes.", "lab_check": "This sort missed its lab check, of activation energies along wires' interfaces. Differences between liners or caps were off by 0.39 eV, or 128% of their measured size. Real liners and caps are often amorphous, and ours are crystals.", "clean_interface": {"method": "r²SCAN", "surface_cells_of_wire_and_partner": [4, 3], "angle_between_their_shortest_lattice_vectors_deg": 30.0, "wire_strain_percent": 0, "partner_principal_strains_percent": [-0.1, -0.1], "wire_thickness_A": 15.3, "partner_thickness_A": 10.3, "wire_atoms_in_a_full_layer": 12, "wire_atoms_added_at_the_interface": 0, "wires_outer_layers": [{"atoms": 12, "spacing_from_the_partners_first_layer_A": 2.05}], "pairs_across_the_interface": {"Rh-Al": {"shortest_A": 2.76, "within_3.16_A": {"pairs_per_nm2": 12.0, "mean_A": 2.76}}, "Rh-N": {"shortest_A": 2.16, "within_2.56_A": {"pairs_per_nm2": 12.0, "mean_A": 2.16}}}, "work_of_separation_J_m2": 3.17, "work_of_parting_one_layer_within_the_wire_J_m2": 4.23, "found_by": "learned potentials' searches over translations and the number of the wire's atoms, with the lowest forms relaxed in r²SCAN. The orientation and termination were chosen, and the interface was kept sharp."}, "doubts": ["Some of these results are doubtful; see the notes after them."], "in_the_perfect_crystal": [{"defect": "the Rh vacancy", "searched": {"PET-MAD": {"starts": 5, "forms": 1, "paths": 1}, "r²SCAN": {"forms": 1, "paths": 1}}, "forms": [{"form": "A", "emptiest_Rh_site_before_it_was_emptied": {"neighbours_A": {"Rh": [2.69, 2.69, 2.69, 2.69, 2.69, 2.69, 2.69, 2.69, 2.69, 2.69, 2.69, 2.69]}, "next_atom_beyond_those_A": 3.8, "Voronoi_volume_A3": 13.7}, "nearest_atom_to_that_site_now_A": 2.64, "over_the_lowest_form_eV": {"r²SCAN": 0.0}}], "formation_energy_eV": {"r²SCAN": 1.81, "PBEsol": 2.05, "RPBE": 1.7}, "main_hops": [{"hop": 1, "between_forms": ["A", "A"], "atoms_that_move_A": [["Rh", 2.6]], "Rh_at_the_top": {"neighbours_A": {"Rh": [2.46, 2.46, 2.46, 2.46, 2.9, 2.9, 2.9, 2.9]}, "next_atom_beyond_those_A": 3.53, "Voronoi_volume_A3": 17.2, "Bader_charge_e": 0.08}, "top_over_its_two_ends_eV": {"r²SCAN": [1.89, 1.89]}, "top_over_the_lowest_form_eV": {"r²SCAN": 1.89}}], "lowest_route_in_any_direction": {"hops_in_a_repeat": 1, "repeat_A": 2.69, "highest_hop": 1, "migration_barrier_eV": {"r²SCAN": 1.89, "PBEsol": 2.03, "RPBE": 1.74}}}, {"defect": "the Rh interstitial", "searched": {"PET-MAD": {"starts": 40, "forms": 3, "paths": 820}, "r²SCAN": {"forms": 3, "paths": 1, "further_tops_looked_at": 4}}, "forms": [{"form": "A", "Rh_atom_farthest_off_a_site": {"neighbours_A": {"Rh": [2.32, 2.32, 2.32, 2.32, 2.32, 2.32]}, "next_atom_beyond_those_A": 3.26, "Voronoi_volume_A3": 12.1, "from_the_nearest_Rh_site_A": 1.9, "Bader_charge_e": -0.0}, "host_atoms_well_off_their_sites": 1, "over_the_lowest_form_eV": {"r²SCAN": 0.0}}, {"form": "B", "Rh_atom_farthest_off_a_site": {"neighbours_A": {"Rh": [2.17, 2.36, 2.36, 2.37, 2.37, 2.73, 2.86, 2.87, 2.88, 2.88]}, "next_atom_beyond_those_A": 3.76, "Voronoi_volume_A3": 12.3, "from_the_nearest_Rh_site_A": 1.09, "Bader_charge_e": -0.01}, "host_atoms_well_off_their_sites": 2, "over_the_lowest_form_eV": {"r²SCAN": 0.24}}], "formation_energy_eV": {"r²SCAN": 6.5, "PBEsol": 7.09, "RPBE": 5.99}, "main_hops": [{"hop": 1, "between_forms": ["B", "A"], "atoms_that_move_A": [["Rh", 0.81]], "Rh_at_the_top": {"neighbours_A": {"Rh": [2.18, 2.33, 2.34, 2.34, 2.35, 2.58]}, "next_atom_beyond_those_A": 2.95, "Voronoi_volume_A3": 12.1, "Bader_charge_e": -0.0}, "top_over_its_two_ends_eV": {"r²SCAN": [0.02, 0.26]}, "top_over_the_lowest_form_eV": {"r²SCAN": 0.26}}], "lowest_route_in_any_direction": {"hops_in_a_repeat": 2, "repeat_A": 3.8, "highest_hop": 1, "migration_barrier_eV": {"r²SCAN": 0.26, "PBEsol": 0.18, "RPBE": 0.19}}}], "at_the_interface": [{"defect": "the Rh vacancy", "searched": {"PET-MAD": {"starts": 20, "forms": 4, "paths": 12}, "r²SCAN": {"forms": 4, "paths": 2, "further_tops_looked_at": 1}}, "forms": [{"form": "A", "emptiest_Rh_site_before_it_was_emptied": {"height_A": -1.1, "neighbours_A": {"Rh": [2.57, 2.57, 2.57, 2.61, 2.61, 2.61, 2.81, 2.81, 2.81], "N": [2.79, 2.79, 2.79], "Al": [3.21, 3.21, 3.21]}, "next_atom_beyond_those_A": 3.74, "Voronoi_volume_A3": 13.8}, "nearest_atom_to_that_site_now_A": 2.43, "over_the_lowest_form_eV": {"r²SCAN": 0.0}}, {"form": "B", "emptiest_Rh_site_before_it_was_emptied": {"height_A": -1.0, "neighbours_A": {"N": [2.16], "Rh": [2.57, 2.65, 2.68, 2.69, 2.69, 2.7, 2.7, 2.74, 2.81], "Al": [2.76]}, "next_atom_beyond_those_A": 3.19, "Voronoi_volume_A3": 13.4}, "nearest_atom_to_that_site_now_A": 2.0, "over_the_lowest_form_eV": {"r²SCAN": 0.38}}, {"form": "C", "emptiest_Rh_site_before_it_was_emptied": {"height_A": -3.2, "neighbours_A": {"Rh": [2.61, 2.65, 2.66, 2.67, 2.67, 2.68, 2.68, 2.7, 2.7, 2.71, 2.72, 2.74]}, "next_atom_beyond_those_A": 3.7, "Voronoi_volume_A3": 13.6}, "nearest_atom_to_that_site_now_A": 2.47, "over_the_lowest_form_eV": {"r²SCAN": 1.18}}, {"form": "D", "emptiest_Rh_site_before_it_was_emptied": {"height_A": -3.18, "neighbours_A": {"Rh": [2.66, 2.66, 2.66, 2.68, 2.68, 2.68, 2.7, 2.7, 2.7, 2.72, 2.72, 2.72]}, "next_atom_beyond_those_A": 3.74, "Voronoi_volume_A3": 13.7}, "nearest_atom_to_that_site_now_A": 2.59, "over_the_lowest_form_eV": {"r²SCAN": 1.27}}], "main_hops": [{"hop": 1, "between_forms": ["A", "B"], "atoms_that_move_A": [["Rh", 1.86]], "Rh_at_the_top": {"height_A": -1.01, "neighbours_A": {"N": [2.08], "Rh": [2.44, 2.47, 2.63, 2.81, 2.82]}, "next_atom_beyond_those_A": 3.02, "Voronoi_volume_A3": 16.5, "Bader_charge_e": 0.23, "moment_muB": 0.41}, "top_over_its_two_ends_eV": {"r²SCAN": [0.81, 0.43]}, "top_over_the_lowest_form_eV": {"r²SCAN": 0.81}}, {"hop": 2, "between_forms": ["B", "B"], "atoms_that_move_A": [["Rh", 2.73]], "Rh_at_the_top": {"height_A": -1.0, "neighbours_A": {"N": [2.15], "Rh": [2.46, 2.49, 2.62, 2.72, 2.85], "Al": [2.79]}, "next_atom_beyond_those_A": 2.88, "Voronoi_volume_A3": 15.8, "Bader_charge_e": 0.18}, "top_over_its_two_ends_eV": {"r²SCAN": [1.22, 1.22]}, "top_over_the_lowest_form_eV": {"r²SCAN": 1.59}}], "lowest_route_along_[-101]": {"hops_in_a_repeat": 3, "repeat_A": {"[-101]": 2.69, "[1-21]": 4.66}, "highest_hop": 2, "migration_barrier_eV": {"r²SCAN": 1.59, "PBEsol": 1.73, "RPBE": 1.49}}, "lowest_route_along_[1-21]": {"hops_in_a_repeat": 3, "repeat_A": {"[-101]": 2.69, "[1-21]": 4.66}, "highest_hop": 2, "migration_barrier_eV": {"r²SCAN": 1.59, "PBEsol": 1.73, "RPBE": 1.49}}}, {"defect": "the Rh interstitial", "searched": {"PET-MAD": {"starts": 94, "forms": 21, "paths": 724}, "r²SCAN": {"forms": 7, "paths": 2, "further_tops_looked_at": 23}}, "forms": [{"form": "A", "Rh_atom_farthest_off_a_site": {"height_A": -1.52, "neighbours_A": {"Rh": [2.29, 2.36, 2.36, 2.47, 2.47, 2.6, 2.75, 2.78]}, "next_atom_beyond_those_A": 3.11, "Voronoi_volume_A3": 13.3, "from_the_nearest_Rh_site_A": 1.46, "Bader_charge_e": 0.04, "moment_muB": 0.36}, "host_atoms_well_off_their_sites": 2, "over_the_lowest_form_eV": {"r²SCAN": 0.0}}, {"form": "B", "Rh_atom_farthest_off_a_site": {"height_A": -0.05, "neighbours_A": {"N": [2.06, 2.19, 2.33], "Rh": [2.28, 2.36, 2.48, 2.75], "Al": [2.48, 2.56, 2.76]}, "next_atom_beyond_those_A": 3.19, "Voronoi_volume_A3": 11.2, "from_the_nearest_Rh_site_A": 1.5, "Bader_charge_e": 0.25}, "host_atoms_well_off_their_sites": 1, "over_the_lowest_form_eV": {"r²SCAN": 0.02}}, {"form": "C", "Rh_atom_farthest_off_a_site": {"height_A": 0.03, "neighbours_A": {"N": [2.16, 2.17, 2.17], "Rh": [2.33, 2.34, 2.34], "Al": [2.56, 2.56, 2.56]}, "next_atom_beyond_those_A": 3.24, "Voronoi_volume_A3": 11.0, "from_the_nearest_Rh_site_A": 1.86, "Bader_charge_e": 0.28}, "host_atoms_well_off_their_sites": 1, "over_the_lowest_form_eV": {"r²SCAN": 0.03}}, {"form": "D", "Rh_atom_farthest_off_a_site": {"height_A": -1.57, "neighbours_A": {"Rh": [2.25, 2.35, 2.38, 2.4, 2.43, 2.6, 2.68, 2.87]}, "next_atom_beyond_those_A": 3.02, "Voronoi_volume_A3": 12.6, "from_the_nearest_Rh_site_A": 1.32, "Bader_charge_e": -0.01}, "host_atoms_well_off_their_sites": 2, "over_the_lowest_form_eV": {"r²SCAN": 0.1}}, {"form": "E", "Rh_atom_farthest_off_a_site": {"height_A": -0.34, "neighbours_A": {"N": [1.96], "Rh": [2.25, 2.3, 2.38], "Al": [2.51]}, "next_atom_beyond_those_A": 2.66, "Voronoi_volume_A3": 12.2, "from_the_nearest_Rh_site_A": 1.32, "Bader_charge_e": 0.18}, "host_atoms_well_off_their_sites": 2, "over_the_lowest_form_eV": {"r²SCAN": 0.2}}], "formation_energy_eV": {"r²SCAN": 4.79, "PBEsol": 5.4, "RPBE": 4.4}, "main_hops": [{"hop": 1, "between_forms": ["A", "A"], "atoms_that_move_A": [["Rh", 0.34]], "Rh_at_the_top": {"height_A": -1.52, "neighbours_A": {"Rh": [2.29, 2.36, 2.36, 2.47, 2.47, 2.6, 2.75, 2.78]}, "next_atom_beyond_those_A": 3.11, "Voronoi_volume_A3": 13.3, "Bader_charge_e": 0.04, "moment_muB": 0.36}, "top": "Its higher end, as no barrier was found between the two.", "top_over_its_two_ends_eV": {"r²SCAN": [0.0, 0.0]}, "top_over_the_lowest_form_eV": {"r²SCAN": 0.0}}, {"hop": 2, "between_forms": ["C", "A"], "atoms_that_move_A": [["Rh", 1.08], ["Rh", 1.02]], "Rh_at_the_top": {"height_A": 0.03, "neighbours_A": {"N": [2.16, 2.17, 2.17], "Rh": [2.33, 2.34, 2.34], "Al": [2.56, 2.56, 2.56]}, "next_atom_beyond_those_A": 3.24, "Voronoi_volume_A3": 11.0, "Bader_charge_e": 0.28}, "top": "Its higher end, as no barrier was found between the two.", "top_over_its_two_ends_eV": {"r²SCAN": [0.0, 0.03]}, "top_over_the_lowest_form_eV": {"r²SCAN": 0.03}}], "lowest_route_along_[-101]": {"hops_in_a_repeat": 3, "repeat_A": {"[-101]": 5.38, "[1-21]": 0.0}, "highest_hop": 2, "migration_barrier_eV": {"r²SCAN": 0.03, "PBEsol": 0.12, "RPBE": 0.04}}, "lowest_route_along_[1-21]": {"hops_in_a_repeat": 3, "repeat_A": {"[-101]": 2.69, "[1-21]": 4.65}, "highest_hop": 2, "migration_barrier_eV": {"r²SCAN": 0.03, "PBEsol": 0.12, "RPBE": 0.04}}}], "result": {"in the perfect crystal": {"carried_in_r²SCAN_by": "the Rh vacancy", "activation_energy_eV": {"r²SCAN": 3.7, "PBEsol": 4.07, "RPBE": 3.44}}, "along [-101]": {"carried_in_r²SCAN_by": "the Rh vacancy", "activation_energy_eV": {"r²SCAN": 2.07, "PBEsol": 2.36, "RPBE": 1.85}}, "along [1-21]": {"carried_in_r²SCAN_by": "the Rh vacancy", "activation_energy_eV": {"r²SCAN": 2.07, "PBEsol": 2.36, "RPBE": 1.85}}, "easiest_direction_less_the_perfect_crystal_eV": {"r²SCAN": -1.63, "PBEsol": -1.72, "RPBE": -1.58}, "agreement": "The methods agree on the sign. In r²SCAN, PBEsol and RPBE the activation energy is lower along the interface. They span 0.14 eV, or 8% of the largest.", "log10_rates": {"about": "The common logarithm of (kT/h) exp(−E/kT), per second, with that activation energy as E. The prefactor is assumed, and entropies and correlation are left out, so it may be off by a few powers of ten.", "at_100_C": {"easiest direction": {"r²SCAN": -15.1, "PBEsol": -19.0, "RPBE": -12.1, "spread": 6.9}, "perfect crystal": {"r²SCAN": -37.1, "PBEsol": -42.1, "RPBE": -33.6, "spread": 8.5}}, "at_400_C": {"easiest direction": {"r²SCAN": -2.4, "PBEsol": -4.5, "RPBE": -0.7, "spread": 3.8}, "perfect crystal": {"r²SCAN": -14.6, "PBEsol": -17.3, "RPBE": -12.6, "spread": 4.7}}}}, "structures": {"of": "the Rh vacancy, at the interface, relaxed in r²SCAN", "cell_A": [[8.0621, 4.6546, 0.0], [-8.0621, 4.6546, 0.0], [0.0, 0.0, 25.6194]], "interface_at_z_A": 12.81, "symbols": "N N N Al Al Al N N N Al Al Al N N N Al Al Al Rh Rh Rh Rh Rh Rh Rh Rh Rh Rh Rh Rh N N N Al Al Al N N N Al Al Al N N N Al Al Al N N N Al Al Al N N N Al Al Al N N N Al Al Al N N N Al Al Al N N N Al Al Al N N N Al Al Al Rh Rh Rh Rh Rh Rh Rh Rh Rh Rh Rh Rh Rh Rh Rh Rh Rh Rh Rh Rh Rh Rh Rh Rh Rh Rh Rh Rh Rh Rh Rh Rh Rh Rh Rh Rh Rh Rh Rh Rh Rh Rh Rh Rh Rh Rh Rh Rh Rh Rh Rh Rh Rh Rh Rh Rh Rh Rh Rh Rh Rh Rh Rh Rh Rh Rh Rh Rh Rh Rh Rh", "lowest_form_A": [[1.8, 0.0, 21.26], [4.48, 1.54, 21.26], [1.78, 3.1, 21.26], [-0.02, 3.1, 21.89], [2.7, 4.63, 21.89], [2.7, 1.57, 21.89], [-0.89, 4.66, 21.26], [1.8, 6.2, 21.26], [-0.9, 7.75, 21.26], [-2.71, 7.75, 21.89], [0.01, 9.29, 21.89], [0.01, 6.22, 21.89], [4.48, 4.66, 21.26], [7.17, 6.2, 21.26], [4.47, 7.75, 21.26], [2.67, 7.75, 21.89], [5.39, 9.29, 21.89], [5.39, 6.22, 21.89], [0.9, 3.1, 24.29], [2.24, 0.77, 24.29], [4.92, 0.77, 24.29], [3.58, 3.1, 24.24], [-1.79, 7.76, 24.29], [-0.45, 5.42, 24.29], [2.24, 5.43, 24.29], [0.9, 7.75, 24.24], [3.59, 7.76, 24.29], [4.93, 5.42, 24.29], [7.61, 5.43, 24.29], [6.27, 7.75, 24.24], [0.02, 3.1, 13.83], [-0.01, 0.01, 13.82], [2.67, 1.53, 13.82], [-0.9, 4.64, 14.37], [4.46, 1.56, 14.35], [1.81, 3.1, 14.35], [-0.9, 4.64, 16.28], [4.47, 1.55, 16.27], [1.8, 3.1, 16.27], [0.0, 3.1, 16.86], [2.69, 4.65, 16.86], [2.69, 1.55, 16.86], [0.0, 3.1, 18.77], [2.69, 4.65, 18.77], [2.69, 1.55, 18.77], [-0.9, 4.65, 19.36], [4.48, 1.54, 19.36], [1.79, 3.1, 19.36], [-2.67, 7.75, 13.82], [-2.7, 4.67, 13.83], [-0.02, 6.19, 13.82], [-3.6, 9.28, 14.35], [1.78, 6.2, 14.37], [-0.9, 7.76, 14.37], [-3.59, 9.3, 16.27], [1.79, 6.21, 16.28], [-0.89, 7.75, 16.28], [-2.69, 7.75, 16.86], [-0.0, 9.31, 16.86], [-0.0, 6.2, 16.86], [-2.69, 7.75, 18.77], [0.0, 9.3, 18.77], [0.0, 6.2, 18.77], [-3.58, 9.31, 19.36], [1.79, 6.2, 19.36], [-0.9, 7.75, 19.36], [2.7, 7.75, 13.82], [2.68, 4.67, 13.82], [5.36, 6.18, 13.83], [1.79, 9.3, 14.37], [7.16, 6.2, 14.37], [4.48, 7.75, 14.37], [1.79, 9.3, 16.28], [7.16, 6.21, 16.28], [4.48, 7.75, 16.28], [2.69, 7.75, 16.86], [5.37, 9.31, 16.86], [5.37, 6.2, 16.86], [2.69, 7.75, 18.77], [5.37, 9.3, 18.77], [5.38, 6.2, 18.77], [1.79, 9.31, 19.36], [7.17, 6.2, 19.36], [4.48, 7.75, 19.36], [2.25, 2.31, 0.85], [0.9, 4.65, 0.86], [-1.81, 4.65, 0.85], [-0.44, 2.34, 0.85], [3.59, 1.55, 3.04], [2.24, 3.87, 3.04], [-0.45, 3.88, 3.04], [0.89, 1.55, 3.04], [-0.46, 0.77, 5.25], [3.58, 3.1, 5.24], [0.9, 3.09, 5.24], [2.23, 0.77, 5.24], [-1.8, 4.65, 7.43], [-0.45, 2.32, 7.43], [2.24, 2.33, 7.44], [0.89, 4.65, 7.45], [-0.46, 3.91, 9.63], [0.91, 1.55, 9.65], [3.6, 1.57, 9.64], [2.24, 3.84, 9.64], [0.76, 3.09, 11.81], [2.35, 1.0, 11.8], [-0.38, 0.65, 11.81], [-0.44, 6.96, 0.85], [-1.79, 9.3, 0.86], [-4.5, 9.3, 0.85], [-3.13, 7.0, 0.85], [0.9, 6.2, 3.04], [-0.45, 8.52, 3.04], [-3.14, 8.53, 3.04], [-1.79, 6.2, 3.04], [-3.14, 5.43, 5.24], [0.89, 7.75, 5.24], [-1.79, 7.75, 5.24], [-0.44, 5.42, 5.25], [-4.48, 9.3, 7.44], [-3.14, 6.97, 7.44], [-0.46, 6.98, 7.44], [-1.8, 9.31, 7.45], [-3.17, 8.54, 9.64], [-1.81, 6.21, 9.65], [0.93, 6.19, 9.63], [-0.48, 8.5, 9.63], [-2.05, 7.74, 11.8], [-0.38, 5.54, 11.81], [-3.08, 5.32, 11.8], [0.89, 7.75, 11.73], [4.94, 6.96, 0.85], [3.58, 9.3, 0.86], [0.88, 9.3, 0.85], [2.25, 7.0, 0.85], [6.28, 6.2, 3.04], [4.92, 8.52, 3.04], [2.24, 8.53, 3.04], [3.58, 6.2, 3.04], [2.24, 5.43, 5.24], [6.27, 7.75, 5.24], [3.58, 7.76, 5.25], [4.92, 5.42, 5.24], [0.9, 9.3, 7.44], [2.23, 6.97, 7.44], [4.92, 6.98, 7.43], [3.58, 9.3, 7.45], [2.23, 8.57, 9.63], [3.58, 6.18, 9.65], [6.31, 6.19, 9.63], [4.9, 8.5, 9.63], [3.44, 7.75, 11.81], [4.99, 5.54, 11.81], [2.37, 5.21, 11.8], [6.26, 7.75, 11.72]], "top_of_the_easiest_route_A": [[1.8, 0.0, 21.26], [4.48, 1.54, 21.26], [1.78, 3.1, 21.26], [-0.02, 3.1, 21.89], [2.7, 4.63, 21.89], [2.7, 1.57, 21.89], [-0.89, 4.66, 21.26], [1.8, 6.2, 21.26], [-0.9, 7.75, 21.26], [-2.71, 7.75, 21.89], [0.01, 9.29, 21.89], [0.01, 6.22, 21.89], [4.48, 4.66, 21.26], [7.17, 6.2, 21.26], [4.47, 7.75, 21.26], [2.67, 7.75, 21.89], [5.39, 9.29, 21.89], [5.39, 6.22, 21.89], [0.9, 3.1, 24.29], [2.24, 0.77, 24.29], [4.92, 0.77, 24.29], [3.58, 3.1, 24.24], [-1.79, 7.76, 24.29], [-0.45, 5.42, 24.29], [2.24, 5.43, 24.29], [0.9, 7.75, 24.24], [3.59, 7.76, 24.29], [4.93, 5.42, 24.29], [7.61, 5.43, 24.29], [6.27, 7.75, 24.24], [-0.0, 2.86, 13.81], [0.07, -0.22, 13.89], [2.71, 1.38, 13.87], [-0.85, 4.45, 14.34], [4.52, 1.4, 14.36], [1.78, 2.94, 14.31], [-0.88, 4.51, 16.26], [4.51, 1.43, 16.26], [1.81, 2.99, 16.24], [0.02, 2.97, 16.85], [2.7, 4.54, 16.87], [2.71, 1.45, 16.86], [0.01, 3.03, 18.76], [2.7, 4.58, 18.77], [2.7, 1.49, 18.76], [-0.88, 4.59, 19.36], [4.49, 1.49, 19.36], [1.8, 3.04, 19.36], [-2.62, 7.62, 13.86], [-2.64, 4.49, 13.74], [0.02, 6.01, 13.86], [-3.58, 9.14, 14.37], [1.82, 6.06, 14.35], [-0.85, 7.57, 14.42], [-3.58, 9.18, 16.28], [1.82, 6.08, 16.26], [-0.87, 7.62, 16.32], [-2.67, 7.64, 16.87], [0.02, 9.18, 16.89], [0.02, 6.07, 16.86], [-2.68, 7.69, 18.77], [0.02, 9.24, 18.78], [0.02, 6.13, 18.77], [-3.57, 9.25, 19.36], [1.8, 6.14, 19.36], [-0.89, 7.69, 19.36], [2.75, 7.62, 13.88], [2.7, 4.48, 13.69], [5.38, 6.02, 13.87], [1.84, 9.15, 14.43], [7.18, 5.98, 14.37], [4.52, 7.6, 14.39], [1.82, 9.19, 16.32], [7.18, 6.06, 16.29], [4.52, 7.64, 16.29], [2.72, 7.64, 16.87], [5.4, 9.19, 16.87], [5.39, 6.08, 16.87], [2.7, 7.68, 18.77], [5.39, 9.24, 18.77], [5.39, 6.14, 18.77], [1.81, 9.25, 19.35], [7.18, 6.14, 19.36], [4.49, 7.69, 19.36], [2.24, 2.36, 0.84], [0.88, 4.7, 0.86], [-1.82, 4.7, 0.85], [-0.45, 2.39, 0.84], [3.58, 1.64, 3.04], [2.22, 3.97, 3.04], [-0.47, 3.98, 3.04], [0.88, 1.65, 3.03], [-0.48, 0.92, 5.23], [3.56, 3.24, 5.22], [0.86, 3.25, 5.24], [2.21, 0.91, 5.22], [-1.82, 4.82, 7.45], [-0.49, 2.51, 7.44], [2.22, 2.51, 7.4], [0.86, 4.83, 7.45], [-0.45, 4.08, 9.75], [0.9, 1.72, 9.55], [3.58, 1.8, 9.62], [2.18, 4.06, 9.58], [2.33, 1.09, 11.84], [-0.1, 2.08, 11.8], [3.45, 3.38, 11.72], [-0.44, 7.02, 0.85], [-1.8, 9.36, 0.86], [-4.51, 9.36, 0.85], [-3.14, 7.05, 0.85], [0.88, 6.3, 3.04], [-0.47, 8.62, 3.04], [-3.16, 8.63, 3.04], [-1.81, 6.3, 3.04], [-3.16, 5.56, 5.25], [0.87, 7.9, 5.24], [-1.82, 7.9, 5.23], [-0.48, 5.57, 5.24], [-4.51, 9.49, 7.42], [-3.16, 7.16, 7.42], [-0.49, 7.16, 7.43], [-1.83, 9.49, 7.43], [-3.17, 8.79, 9.63], [-1.78, 6.41, 9.63], [0.88, 6.42, 9.64], [-0.52, 8.74, 9.59], [-1.98, 7.99, 11.84], [-0.36, 5.9, 11.82], [-3.15, 5.7, 11.69], [0.53, 8.62, 11.89], [4.93, 7.01, 0.85], [3.57, 9.36, 0.86], [0.87, 9.36, 0.85], [2.24, 7.05, 0.84], [6.26, 6.3, 3.04], [4.91, 8.62, 3.04], [2.22, 8.63, 3.04], [3.56, 6.3, 3.03], [2.21, 5.57, 5.24], [6.24, 7.89, 5.24], [3.56, 7.89, 5.24], [4.89, 5.57, 5.24], [0.86, 9.49, 7.41], [2.21, 7.15, 7.43], [4.89, 7.17, 7.45], [3.54, 9.49, 7.43], [2.14, 8.75, 9.65], [3.55, 6.42, 9.64], [6.28, 6.45, 9.69], [4.82, 8.75, 9.62], [3.19, 7.89, 11.85], [5.01, 5.73, 11.82], [2.2, 5.54, 11.73], [5.94, 8.14, 11.86]]}, "notes_on_the_results": {"doubts": ["For the Rh vacancy, at the interface: at its highest point in either direction the two sides have sheared by 0.4 Å, which one defect couldn't do to a wide interface, so that barrier may depend on the cell's width.", "For the Rh interstitial, at the interface: in this narrow cell its displaced atoms can form a row that closes on its own image, which is no lone defect. Such forms were set aside, with the hops whose proposed paths pass them, though one such form lies 0.23 eV lower in r²SCAN, at the relaxations' settings. "]}, "run_times": ["search for forms and paths on the learned potential PET-MAD, 3 runs (155 to 157 atoms): 483 to 3,136 s each on 16 vCPUs (AMD EPYC, Intel Xeon).", "r²SCAN relaxations of forms, paths and saddles in the DFT code, 45 runs (107 to 157 atoms): 219 to 25,056 s each on 8 vCPUs (AMD EPYC, Intel Xeon).", "search for forms and paths on the learned potential PET-MAD, 16 runs (107 to 157 atoms): 1 to 1,868 s each on 8 vCPUs (AMD EPYC, Intel Xeon).", "r²SCAN single point, with a search for lower electronic states, in the DFT code, 12 runs (107 to 156 atoms): 40 to 68 s each on one H200.", "PBEsol stresses of the perfect crystal, for its lattice, in the DFT code (1 atoms): 6 s on 16 vCPUs (AMD EPYC).", "PBEsol single point, with a search for lower electronic states, in the DFT code, 8 runs (107 to 156 atoms): 21 to 27 s each on one H200.", "RPBE stresses of the perfect crystal, for its lattice, in the DFT code (1 atoms): 5 s on 16 vCPUs (AMD EPYC).", "RPBE single point, with a search for lower electronic states, in the DFT code, 8 runs (107 to 156 atoms): 22 to 27 s each on one H200.", "r²SCAN single point, with a search for lower electronic states, in the DFT code, 5 runs (108 to 157 atoms): 38 to 79 s each on one H100.", "r²SCAN single point, with a search for lower electronic states, in the DFT code (157 atoms): 1,516 s on 16 vCPUs (AMD EPYC).", "PBEsol single point, with a search for lower electronic states, in the DFT code, 3 runs (157 atoms): 26 to 43 s each on one H100.", "RPBE single point, with a search for lower electronic states, in the DFT code, 3 runs (157 atoms): 28 to 38 s each on one H100."]}